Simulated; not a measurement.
{"material": "I-42d SiO₂(001) on Fm-3m BaTe(100)", "family": "junctions of semiconductors and insulators", "design": {"substrate": "BaTe", "film": "SiO2 I-42d", "fit": 1}, "method": "One abrupt interface between two stoichiometric slabs in vacuum, at 0 K, with the film strained to the substrate. Indices are on the axes of each space group's standard setting. Each crystal was relaxed beforehand in r²SCAN+rVV10 in VASP. The learned potential PET-MAD ranked its faces and endings, and with D3 chose the arrangement, and but for magnetic metals and some other magnets set the film's thinning and inner displacements and each slab's far face, which DFT holds as they are. r²SCAN+rVV10 in our DFT code (PAW, 480 eV, dipole correction) relaxed up to 6 Å on each side of the interface, and the same atoms of each slab alone, for up to three pairs of endings. The values are those of the pair with the highest work of separation less the cost of its two cuts, which is the potential's less what the bare slabs gain in DFT. Band edges are those of the unstrained bulk crystals in HSE06, plus any spin–orbit shift from r²SCAN in VASP, lined up by the atoms' potentials in each slab's middle, and followed to the interface along any field there.", "check_against_measurements": {"summary": "The valence offsets were compared with published measurements on 103 pairs, whatever face was measured, and the conduction offsets on 40, many of them derived from measured gaps. They were 0.91 and 0.93 eV off (root mean square). Half of the valence offsets were within 0.38 eV, but 19 missed by over 1 eV, and the worst by 3.9 eV. Sorted afterwards, those with a face that is said to be made neutral by a partly filled plane, or with a warning of a field, did no better than predicting no change, and those with a gap of over 6 eV were about 1.2 eV off. The work and the dipole are unchecked. About a fifth of the library was added after this comparison: most of its magnets, ordered alloys and semimetals, every crystal of over 24 atoms, and those with Pr, Nd or a noble gas.", "properties": {"valence offset": {"bar": "missed, with a mean error in a change of 0.92 eV, against a bar of 0.35 and 1.76 for predicting no change", "least_change_taken_as_resolved": "0.95 eV"}, "conduction offset": {"bar": "missed, with a mean error in a change of 0.70 eV, against a bar of 0.35 and 1.42 for predicting no change", "least_change_taken_as_resolved": "0.95 eV"}}}, "known_limit": "Our DFT code often warns that a k-mesh, which is shifted off Γ, lacks the crystal's symmetry. For 107 bulk crystals with that warning, the HSE06 gaps were within 0.1 eV of VASP's. Its effect on the slabs is untested.", "warnings": ["Nothing tests how far the two crystals would react in time, or whether this interface could be grown. Other faces, endings or oxygen contents can give very different values."], "caution": "Some of these results are doubtful; see the notes after them.", "substrate": {"formula": "BaTe", "space_group": "Fm-3m", "lattice_lengths_A": [7.02, 7.02, 7.02], "face": "(100)", "cells_in_the_ending": 1, "outer_planes_before_relaxing": "BaTe, BaTe at 3.5 Å", "on_the_relaxed_bare_face": "each element's outermost atom lies at a depth of 0.0 Å for Te and 0.1 Å for Ba", "hse06_gap_eV": 2.04, "r2scan_rvv10_gap_without_spin_orbit_coupling_eV": 1.92, "spin_orbit_coupling_included": true, "bare_ionisation_energy_eV": 4.57, "bare_electron_affinity_eV": 2.53}, "film": {"formula": "SiO2", "space_group": "I-42d", "lattice_lengths_A": [4.886, 4.886, 7.298], "face": "(001)", "cells_in_the_ending": 1, "outer_planes_before_relaxing": "O, Si at 0.9 Å, O₂ at 1.8 Å, Si at 2.7 Å (the cut goes through a plane of O₂, and leaves it partly filled, with O)", "on_the_relaxed_bare_face": "each element's outermost atom lies at a depth of 0.0 Å for O and 0.7 Å for Si", "note": "The lattice lengths are the unstrained crystal's, and the bare levels the strained film's.", "hse06_gap_eV": 7.83, "r2scan_rvv10_gap_without_spin_orbit_coupling_eV": 6.53, "spin_orbit_coupling_included": false, "bare_ionisation_energy_eV": 11.21, "bare_electron_affinity_eV": 3.38}, "fit": "1 cell of SiO₂(001) on 1 of BaTe(100), with [100] along [011], in 24.6 Å² and 42 atoms; the film is strained by +1.6% and +1.6% in the plane and −1.1% along its normal", "values": {"valence_offset_eV": -4.04, "conduction_offset_eV": 1.74, "work_of_separation_J_per_m2": 1.68, "shortest_distance_across_A": 2.51, "interface_dipole_eV": 2.59, "alignment": "straddling (type I), with the lower conduction edge in BaTe and the higher valence edge in BaTe"}, "standard_errors": {}, "definitions": {"valence_offset_eV": "The film's valence edge less the substrate's.", "conduction_offset_eV": "The film's conduction edge less the substrate's.", "work_of_separation_J_per_m2": "The energy to part the interface into two relaxed slabs, with the film still strained.", "shortest_distance_across_A": "The shortest distance between an atom of the substrate and one of the film.", "interface_dipole_eV": "How far joining raises the film's levels against the substrate's, from where a common vacuum level puts them."}, "search": ["the learned potential PET-MAD, with D3's dispersion, relaxed 32 placings, and has a work of separation of 1.68 J/m² for this one", "BaTe ends, before relaxing and in one cell of its face, in BaTe, BaTe at 3.5 Å", "SiO₂ ends, before relaxing and in one cell of its face, in O, Si at 0.9 Å, O₂ at 1.8 Å, Si at 2.7 Å (the cut goes through a plane of O₂, and leaves it partly filled, with O)"], "other_endings": [], "bonding": "shortest distance across 2.51 Å (Si–Te, the film's atom first); contacts within 1.17 times their covalent radii and 0.7 Å of both atoms' shortest: Si–Te 4.1 per nm² at 2.51 Å, O–Ba 8.1 per nm² at 2.58–3.00 Å", "structure": {"cell_A": [[4.964, 0.0, 0.0], [0.0, 4.964, 0.0], [0.0, 0.0, 50.4]], "symbols": "Ba Te Ba Te Ba Te Ba Te Ba Te Ba Te O Si O O Si O O Si O O Si O O Si O O Si O O Si O O Si O O Si O O Si O", "substrate_atoms": 12, "positions_from_the_learned_potential_A": [[2.49, 2.49, 7.16], [0.0, 0.0, 7.08], [0.01, 0.01, 10.56], [2.49, 2.49, 10.58], [2.48, 2.48, 14.08], [0.0, 0.0, 14.08], [0.0, 0.0, 17.59], [2.48, 2.48, 17.59], [2.44, 2.47, 21.03], [4.94, 4.96, 21.13], [0.24, 4.91, 24.96], [2.85, 2.4, 24.36], [0.55, 4.87, 43.32], [1.71, 4.39, 42.47], [2.02, 2.87, 42.09], [2.73, 0.36, 41.64], [2.54, 1.83, 40.98], [3.93, 2.37, 40.37], [1.44, 1.64, 39.81], [0.03, 2.09, 39.18], [4.37, 0.93, 38.26], [0.31, 3.42, 38.33], [4.83, 4.63, 37.37], [1.11, 0.16, 36.46], [3.59, 4.12, 36.46], [2.35, 4.63, 35.56], [1.85, 3.39, 34.66], [2.85, 0.91, 34.66], [2.35, 2.15, 33.76], [3.59, 2.65, 32.85], [1.11, 1.64, 32.85], [4.83, 2.15, 31.95], [4.37, 0.89, 31.05], [0.32, 3.36, 30.99], [0.03, 4.68, 30.14], [1.44, 0.17, 29.51], [3.94, 4.4, 28.94], [2.57, 0.05, 28.37], [2.08, 4.02, 27.16], [2.83, 1.51, 27.73], [1.96, 2.44, 26.72], [0.47, 1.98, 26.49]], "relaxed_positions_A": [[2.49, 2.49, 7.16], [0.0, 0.0, 7.08], [0.01, 0.01, 10.56], [2.49, 2.49, 10.58], [2.48, 2.48, 14.08], [0.0, 0.0, 14.08], [0.0, 0.0, 17.59], [2.48, 2.48, 17.59], [2.48, 2.47, 21.02], [4.98, 4.94, 21.16], [0.2, 4.9, 25.01], [2.8, 2.38, 24.37], [0.55, 4.88, 43.33], [1.71, 4.4, 42.48], [2.03, 2.89, 42.1], [2.73, 0.37, 41.65], [2.55, 1.84, 40.98], [3.93, 2.39, 40.38], [1.44, 1.66, 39.82], [0.03, 2.11, 39.19], [4.37, 0.94, 38.27], [0.31, 3.44, 38.34], [4.83, 4.64, 37.37], [1.11, 0.18, 36.47], [3.59, 4.14, 36.47], [2.35, 4.64, 35.57], [1.85, 3.4, 34.67], [2.85, 0.92, 34.67], [2.35, 2.16, 33.76], [3.59, 2.66, 32.86], [1.11, 1.66, 32.86], [4.83, 2.16, 31.96], [4.37, 0.9, 31.07], [0.32, 3.38, 31.02], [0.04, 4.7, 30.14], [1.45, 0.19, 29.53], [3.94, 4.4, 28.97], [2.57, 0.06, 28.38], [2.08, 4.04, 27.17], [2.83, 1.53, 27.76], [1.95, 2.44, 26.73], [0.46, 1.98, 26.57]], "largest_force_eV_per_A": 0.057}, "notes_on_the_results": {"warnings": ["SiO₂'s bare levels, and so the dipole, are those of its partly filled plane, and may be far from a real surface's. So may the line-up, where the crystals hardly bond."]}, "run_times": ["structure search with the learned potential PET-MAD and D3 (42 atoms): 233 s on 16 vCPUs (AMD EPYC).", "r²SCAN+rVV10 potentials and edges of a bulk crystal in our DFT code, 2 runs (2 to 6 atoms): 6 to 9 s each on 16 vCPUs (AMD EPYC).", "HSE06 band edges of a bulk crystal in our DFT code, 2 runs (2 to 6 atoms): 8 to 9 s each on 16 vCPUs (AMD EPYC).", "r²SCAN+rVV10 relaxation of a slab in our DFT code, 3 runs (12 to 42 atoms): 17 to 85 s each on 16 vCPUs (AMD EPYC, Intel Xeon).", "r²SCAN+rVV10 single point of a slab in our DFT code, 3 runs (12 to 42 atoms): 7 to 25 s each on 16 vCPUs (AMD EPYC, Intel Xeon)."]}